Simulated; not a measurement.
{"formula": "Sr2Sc2Si2O", "space_group": "I4/mmm", "property": "orbital make-up of the electronic states", "method": {"name": "r²SCAN, with Löwdin's projections of the states", "program": "our DFT code", "known_error": "In our tests on 61 crystals, our DFT code and VASP agreed within 0.05 eV on a centre and 1 point on a share nine times in ten, but another choice of orbitals often changes a share by 10 to 60% of itself, and typically moves a centre by 0.1 eV, or by 0.3 for an early metal's d and 0.7 for a metal's p."}, "notes": ["Our DFT code projects the states on free atoms' orbitals, made orthogonal by Löwdin's method, and our own script averages over energy, so counts and shares are approximate.", "A shell's centre is the mean energy of the middle 80% of its filled states, over all its element's atoms, and its marks are the means around their 10% and 90% points. Its count includes its share of the bonds, so a formally empty shell has one too.", "What a shell has below the lowest energy that is counted, as in the 2s bands of N, O and F, is left out, so its count can be short.", "Energies are from the Fermi level, and states are counted down to −12 eV. A shell may have gaps between its marks, so its centre is a mean and needn't be a level. Weight in a distant band can pull a mark far out, and the centre too.", "Densities of states are of both spins, and are converged to about 5%, except beside narrow peaks and in dips. Those at the Fermi level are averaged over about 0.1 eV, so beside a steep edge they take in its tail.", "The rest of the states lies in shells that aren't named, such as most elements' outer s, or in no orbital, as between the atoms. Most metals' empty p shells aren't projected on, so their neighbours' counts and shares take in part of that weight.", "The empty d shell of Sr is projected on for the shares, and not for the counts.", "The d shells of Sr and Sc are wide enough to take in part of the neighbours' states, so their weight in the filled states and at the Fermi level can be too high."], "caution": "The crystal's structure or ground state is in some doubt; see the notes after the results.", "values": {"filled_shells": {"Sc 3d": {"electrons_per_atom": 1.7, "centre_eV": -2.95, "lower_mark_eV": -6.7, "upper_mark_eV": -1.0}, "Si 3p": {"electrons_per_atom": 3.9, "centre_eV": -1.79, "lower_mark_eV": -2.9, "upper_mark_eV": -0.8}, "O 2p": {"electrons_per_atom": 5.0, "centre_eV": -5.84, "lower_mark_eV": -6.6, "upper_mark_eV": -5.2}}, "states_at_the_fermi_level_per_eV_per_atom": 0.042, "mean_states_per_eV_per_atom_in_ranges_from_the_fermi_level": {"−1.5 to 0 eV": 0.37, "−0.3 to 0 eV": 0.041, "0 to 0.3 eV": 0.14, "0 to 1.5 eV": 0.68}, "shares_at_the_fermi_level_percent": {"Si 3p": 45, "Sc 3d": 39, "Sr 4d": 6, "O 2p": 3, "the rest": 6}, "states_at_the_fermi_level_per_eV_per_atom_of_its_element": {"Sr 4d": 0.009, "Sc 3d": 0.057, "Si 3p": 0.066, "O 2p": 0.008}}, "structure": {"cell": {"a": 4.388, "c": 16.301}, "sites": [["Sr", "4e", 0, 0, 0.17], ["Sc", "4c", 0, 0.5, 0], ["Si", "4e", 0, 0, 0.3839], ["O", "2a", 0, 0, 0]], "relaxed_in": "r²SCAN", "starting_structure": "a guess, made by putting other elements into another crystal's structure, and relaxing or resizing it with learned potentials"}, "ground_state": {"method": "r²SCAN", "program": "our DFT code", "energy_above_hull_meV_per_atom": 0, "magnetic_order": "none"}, "notes_on_the_results": {"notes": ["Within 1.5 eV of the Fermi level the density of states, per eV and atom and averaged over about 0.1 eV, is highest (1.34) at +1.00 eV. Within 1.5 eV of the Fermi level it is lowest (0.031) at −0.10 eV.", "The remaining notes are on the crystal's structure and ground state.", "The ground state's bands, in r²SCAN, touch or overlap only slightly, and that functional can close a real gap."]}, "run_times": {"this_property": ["Our DFT code, r²SCAN single point with density of states, 2 runs (7 atoms, 9×9×9 k-mesh, 16×16×16 k-mesh for the density of states): 15 to 16 s each on 16 vCPUs (AMD EPYC).", "Of these, the runs added for the analysis of the shells (methods run: r²SCAN) used 4.0 vCPU-minutes.", "Of these, the runs added for the analysis of the Fermi level (methods run: r²SCAN) used 4.3 vCPU-minutes.", "A calculation may also rest on runs that weren't added for it."]}}